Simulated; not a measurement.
{"series": "Competing phases: perovskite ATiO₃ with 3 Ca for A in 8 formula units, with its cations in a quasi-random order, stress-free", "what_changes": "A", "about": "These values are gathered from the members' own records, and the series may have further members that aren't given here. A pair of members is compared in the methods that have both. The methods disagree on it if two put it in opposite orders, each by more than any stated margin, and it's otherwise too close to tell if one is within that margin. Signs are counted likewise. A percentage is null where the mean size is within the margin. Agreement between methods doesn't show that they're right.", "quantities": [{"quantity": "its energy over the compounds into which it could split, in meV per formula unit", "methods_and_checks": ["DFT in VASP at 0 K, in small ordered cells, from structures that the learned potential PET-MAD proposed. Each functional has its own relaxations, but for HSE06, which is on the r²SCAN+rVV10 structures. For such cells it has no check against measurements. A doped cell is one arrangement in one shape of cell, either of which can decide the sign of a change."], "members": [{"member": "Ba", "note": "As the cell repeats, its added Ca atoms form endless sheets of sites under 4 Å apart.", "r²SCAN+rVV10": 145.6, "PBEsol": 129.6, "LDA": 156.3, "HSE06": 119.1}, {"member": "Sr", "note": "As the cell repeats, its added Ca atoms form endless sheets of sites under 4 Å apart. ", "r²SCAN+rVV10": 69.5, "PBEsol": 60.6, "LDA": 68.9, "HSE06": 59.7}], "agreement": {"margin": 1.5, "all methods": {"on_each_member's_sign": {"agree": 2, "disagree": 0}, "on_each_pair's_order": {"agree": 1, "disagree": 0}}, "PBEsol against r²SCAN+rVV10": {"on_each_member's_sign": {"agree": 2, "disagree": 0}, "on_each_pair's_order": {"agree": 1, "disagree": 0}, "mean_difference": -12.4, "mean_absolute_difference_as_percent_of_the_mean_size": 11.6, "mean_absolute_difference_in_changes_between_members_as_percent_of_their_mean_size": 9.3}, "LDA against r²SCAN+rVV10": {"on_each_member's_sign": {"agree": 2, "disagree": 0}, "on_each_pair's_order": {"agree": 1, "disagree": 0}, "mean_difference": 5.05, "mean_absolute_difference_as_percent_of_the_mean_size": 5.3, "mean_absolute_difference_in_changes_between_members_as_percent_of_their_mean_size": 14.8}, "HSE06 against r²SCAN+rVV10": {"on_each_member's_sign": {"agree": 2, "disagree": 0}, "on_each_pair's_order": {"agree": 1, "disagree": 0}, "mean_difference": -18.1, "mean_absolute_difference_as_percent_of_the_mean_size": 16.9, "mean_absolute_difference_in_changes_between_members_as_percent_of_their_mean_size": 21.9}}}]}